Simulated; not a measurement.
{"formula": "Fr3Pb2F7", "space_group": "I4/mmm", "property": "Bader charges", "method": {"name": "r²SCAN, with Bader's analysis of the density", "program": "our DFT code", "known_error": "In our tests on over 100 crystals, our DFT code's and VASP's mean charges of an element differed by 0.01 e in the median, and by about 0.3 e at most, in perchlorates, where our DFT code's match a calculation with all the electrons."}, "notes": ["A Bader charge is not an oxidation state: in a salt it's usually smaller, and in an alloy it also counts how the atoms share the space.", "Our own script averages the atoms' charges, and gives any maximum of the density on a bond between two like atoms of a non-metal or metalloid to those atoms.", "The values leave out spin–orbit coupling.", "The remaining notes are on the crystal's structure and ground state.", "Nearly all the compounds of Fr from which the hull is built are copies of like elements' compounds, so a missing competing phase is likelier than usual.", "Without spin–orbit coupling, the gap in r²SCAN of a halide of Tl or Pb is typically about 10% too narrow.", "With spin–orbit coupling a gap in r²SCAN is usually too narrow, so it needn't be nearer the real one than the gap without."], "values": {"mean_charges_e": {"Fr": 0.92, "Pb": 1.57, "F": -0.84}, "mean_basin_volumes_Å3": {"Fr": 41.6, "Pb": 20.8, "F": 17.7}}, "structure": {"cell": {"a": 4.851, "c": 24.954}, "sites": [["Fr", "2a", 0, 0, 0], ["Fr", "4e", 0, 0, 0.1866], ["Pb", "4e", 0, 0, 0.4015], ["F", "2b", 0, 0, 0.5], ["F", "4e", 0, 0, 0.3053], ["F", "8g", 0, 0.5, 0.0979]], "relaxed_in": "r²SCAN", "starting_structure": "a guess, made by putting other elements into another crystal's structure, with its cell estimated from like compounds, by learned potentials and a fit to DFT's volumes"}, "ground_state": {"method": "r²SCAN", "program": "our DFT code", "energy_above_hull_meV_per_atom": 1, "magnetic_order": "none"}, "run_times": {"this_property": ["Our DFT code, r²SCAN single point with Bader charges (12 atoms, 128 k-points): 18 s on 4 vCPUs (Intel Xeon)."]}}